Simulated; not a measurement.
{"material": "P-3m1 CaZn₂P₂(0001) on P-3m1 La₂O₃(0001)", "family": "junctions of semiconductors and insulators", "design": {"substrate": "La2O3", "film": "CaZn2P2", "fit": 1}, "method": "One abrupt interface between two stoichiometric slabs in vacuum, at 0 K, with the film strained to the substrate. Indices are on the axes of each space group's standard setting. Each crystal was relaxed beforehand in r²SCAN+rVV10 in VASP. The learned potential PET-MAD ranked its faces and endings, and with D3 chose the arrangement, and but for magnetic metals and some other magnets set the film's thinning and inner displacements and each slab's far face, which DFT holds as they are. r²SCAN+rVV10 in our DFT code (PAW, 480 eV, dipole correction) relaxed up to 6 Å on each side of the interface, and the same atoms of each slab alone, for up to three pairs of endings. The values are those of the pair with the highest work of separation less the cost of its two cuts, which is the potential's less what the bare slabs gain in DFT. Band edges are those of the unstrained bulk crystals in HSE06, plus any spin–orbit shift from r²SCAN in VASP, lined up by the atoms' potentials in each slab's middle, and followed to the interface along any field there.", "check_against_measurements": {"summary": "The valence offsets were compared with published measurements on 103 pairs, whatever face was measured, and the conduction offsets on 40, many of them derived from measured gaps. They were 0.91 and 0.93 eV off (root mean square). Half of the valence offsets were within 0.38 eV, but 19 missed by over 1 eV, and the worst by 3.9 eV. Sorted afterwards, those with a face that is said to be made neutral by a partly filled plane, or with a warning of a field, did no better than predicting no change, and those with a gap of over 6 eV were about 1.2 eV off. The work and the dipole are unchecked. About a fifth of the library was added after this comparison: most of its magnets, ordered alloys and semimetals, every crystal of over 24 atoms, and those with Pr, Nd or a noble gas.", "properties": {"valence offset": {"bar": "missed, with a mean error in a change of 0.92 eV, against a bar of 0.35 and 1.76 for predicting no change", "least_change_taken_as_resolved": "0.95 eV"}, "conduction offset": {"bar": "missed, with a mean error in a change of 0.70 eV, against a bar of 0.35 and 1.42 for predicting no change", "least_change_taken_as_resolved": "0.95 eV"}}}, "warnings": ["Nothing tests how far the two crystals would react in time, or whether this interface could be grown. Other faces, endings or oxygen contents can give very different values."], "substrate": {"formula": "La2O3", "space_group": "P-3m1", "lattice_lengths_A": [3.924, 3.924, 6.077], "face": "(0001)", "cells_in_the_ending": 1, "outer_planes_before_relaxing": "O, La at 0.7 Å, O at 2.1 Å", "on_the_relaxed_bare_face": "each element's outermost atom lies at a depth of 0.0 Å for O and 0.6 Å for La", "hse06_gap_eV": 5.27, "r2scan_rvv10_gap_without_spin_orbit_coupling_eV": 4.18, "spin_orbit_coupling_included": true, "bare_ionisation_energy_eV": 6.37, "bare_electron_affinity_eV": 1.09}, "film": {"formula": "CaZn2P2", "space_group": "P-3m1", "lattice_lengths_A": [4.004, 4.004, 6.79], "face": "(0001)", "cells_in_the_ending": 1, "outer_planes_before_relaxing": "Zn, P at 0.7 Å, Ca at 2.5 Å", "on_the_relaxed_bare_face": "each element's outermost atom lies at a depth of 0.0 Å for Zn, 0.4 Å for P and 2.3 Å for Ca", "note": "The lattice lengths are the unstrained crystal's, and the bare levels the strained film's.", "hse06_gap_eV": 1.5, "r2scan_rvv10_gap_without_spin_orbit_coupling_eV": 1.08, "spin_orbit_coupling_included": true, "bare_ionisation_energy_eV": 4.73, "bare_electron_affinity_eV": 3.23}, "fit": "1 cell of CaZn₂P₂(0001) on 1 of La₂O₃(0001), with [1-210] along [11-20], in 13.3 Å² and 35 atoms; the film is strained by −2.0% and −2.0% in the plane and +1.2% along its normal", "values": {"valence_offset_eV": 3.24, "conduction_offset_eV": -0.54, "work_of_separation_J_per_m2": 1.47, "shortest_distance_across_A": 2.06, "interface_dipole_eV": 1.6, "alignment": "straddling (type I), with the lower conduction edge in CaZn₂P₂ and the higher valence edge in CaZn₂P₂"}, "standard_errors": {}, "definitions": {"valence_offset_eV": "The film's valence edge less the substrate's.", "conduction_offset_eV": "The film's conduction edge less the substrate's.", "work_of_separation_J_per_m2": "The energy to part the interface into two relaxed slabs, with the film still strained.", "shortest_distance_across_A": "The shortest distance between an atom of the substrate and one of the film.", "interface_dipole_eV": "How far joining raises the film's levels against the substrate's, from where a common vacuum level puts them."}, "search": ["the learned potential PET-MAD, with D3's dispersion, relaxed 32 placings, and has a work of separation of 1.66 J/m² for this one", "La₂O₃ ends, before relaxing and in one cell of its face, in O, La at 0.7 Å, O at 2.1 Å", "CaZn₂P₂ ends, before relaxing and in one cell of its face, in Zn, P at 0.7 Å, Ca at 2.5 Å"], "other_endings": [], "bonding": "shortest distance across 2.06 Å (Zn–O, the film's atom first); contacts within 1.17 times their covalent radii and 0.7 Å of both atoms' shortest: Zn–O 7.5 per nm² at 2.06 Å, P–La 7.5 per nm² at 3.21 Å", "structure": {"cell_A": [[3.924, 0.0, 0.0], [-1.962, 3.398, 0.0], [0.0, 0.0, 57.6]], "symbols": "O La O La O O La O La O O La O La O Zn P Ca P Zn Zn P Ca P Zn Zn P Ca P Zn Zn P Ca P Zn", "substrate_atoms": 15, "positions_from_the_learned_potential_A": [[-0.0, 2.26, 6.91], [1.96, 1.13, 7.54], [0.0, 0.01, 9.08], [-0.0, 2.26, 10.57], [1.96, 1.13, 11.24], [-0.0, 2.27, 13.01], [1.96, 1.13, 13.67], [0.0, 0.0, 15.16], [-0.0, 2.27, 16.65], [1.96, 1.13, 17.31], [0.0, 2.27, 19.1], [1.96, 1.13, 19.74], [0.01, 0.01, 21.27], [0.0, 2.27, 22.73], [1.97, 1.14, 23.33], [0.01, 2.26, 50.69], [1.97, 1.13, 50.3], [-1.95, 3.4, 48.37], [0.01, 2.27, 46.58], [1.97, 1.13, 45.86], [0.01, 2.27, 44.06], [1.97, 1.13, 43.33], [0.01, 0.0, 41.53], [0.01, 2.27, 39.72], [1.97, 1.13, 38.99], [0.01, 2.27, 37.19], [1.97, 1.13, 36.46], [0.01, 0.0, 34.65], [0.01, 2.27, 32.84], [1.97, 1.13, 32.12], [0.01, 2.27, 30.31], [1.97, 1.13, 29.6], [0.01, 0.0, 27.78], [0.01, 2.27, 25.98], [1.97, 1.13, 25.36]], "relaxed_positions_A": [[-0.0, 2.26, 6.91], [1.96, 1.13, 7.54], [0.0, 0.01, 9.08], [-0.0, 2.26, 10.57], [1.96, 1.13, 11.24], [0.0, 2.27, 13.01], [1.96, 1.13, 13.67], [0.0, 0.0, 15.16], [0.0, 2.27, 16.65], [1.96, 1.13, 17.31], [0.0, 2.27, 19.09], [1.96, 1.13, 19.75], [0.0, 0.0, 21.24], [0.0, 2.27, 22.74], [1.97, 1.13, 23.29], [0.01, 2.27, 50.69], [1.97, 1.13, 50.3], [-1.95, 3.4, 48.37], [0.01, 2.27, 46.58], [1.97, 1.13, 45.86], [0.01, 2.27, 44.06], [1.97, 1.13, 43.34], [0.01, 0.0, 41.53], [0.01, 2.27, 39.72], [1.97, 1.13, 38.99], [0.01, 2.27, 37.19], [1.97, 1.13, 36.46], [0.01, 0.0, 34.65], [0.01, 2.27, 32.84], [1.97, 1.13, 32.12], [0.01, 2.27, 30.31], [1.97, 1.13, 29.59], [0.01, 0.0, 27.79], [0.01, 2.27, 25.95], [1.97, 1.13, 25.35]], "largest_force_eV_per_A": 0.019}, "run_times": ["structure search with the learned potential PET-MAD and D3 (35 atoms): 97 s on 16 vCPUs (AMD EPYC).", "r²SCAN+rVV10 potentials and edges of a bulk crystal in our DFT code, 2 runs (5 atoms): 6 s each on 16 vCPUs (AMD EPYC).", "HSE06 band edges of a bulk crystal in our DFT code, 2 runs (5 atoms): 7 to 8 s each on 16 vCPUs (AMD EPYC).", "r²SCAN+rVV10 relaxation of a slab in our DFT code, 3 runs (15 to 35 atoms): 24 to 164 s each on 16 vCPUs (AMD EPYC, Intel Xeon).", "r²SCAN+rVV10 single point of a slab in our DFT code, 3 runs (15 to 35 atoms): 8 to 29 s each on 16 vCPUs (AMD EPYC, Intel Xeon)."]}